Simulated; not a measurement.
{"formula": "Ra2Cd(PO4)(P2O7)", "space_group": "Imm2", "property": "effective masses", "method": {"name": "r²SCAN without spin–orbit coupling or phonons, as the bare bands' conductivity masses, averaged over each edge's carriers at 300 K", "program": "The DFT code and BoltzTraP2 26.3.1"}, "notes": ["A carrier's mass is the harmonic mean over directions.", "The distance to the next band is the least at one k-point, among the states within 0.1 eV of the edge.", "A density-of-states mass is that of one band with both spins which would hold as many carriers.", "The moments are held in their order, which a real crystal may have lost at 300 K. Another order, even of nearly the same energy, can halve or double a heavy mass.", "Values are capped at 50 mₑ. A heavier mass is only rough, and the interpolation's noise can make it far too light.", "Coordinates of k are in the reciprocal axes of the conventional cell.", "The remaining notes are on the crystal's structure and ground state.", "Nearly all the compounds of Ra from which the hull is built are copies of like elements' compounds, so a missing competing phase is likelier than usual.", "Where the moments lie on non-metals, the gap in r²SCAN can be far narrower than a hybrid functional's.", "r²SCAN can choose the wrong magnetic order, or give one to a crystal that really has none."], "caution": "Some of these results are doubtful; see the notes after them.", "values": {"electron_mass_mₑ": 50, "electron_masses_by_direction_mₑ": {"along c": 24, "along b": "over 50", "along a": "over 50"}, "electron_density_of_states_mass_mₑ": 15, "effective_density_of_conduction_states_at_300_K_per_cm3": 1.4e+21, "conduction_bottom_at": "zone-boundary point k = (0.5, 0.5, 0)", "distance_to_the_next_conduction_band_of_its_spin_eV": 4.37, "distance_to_the_conduction_bottom_of_the_other_spin_eV": 4.36, "hole_mass_mₑ": 5.6, "hole_masses_by_direction_mₑ": {"along a": 2.3, "along c": 11, "along b": 50}, "hole_density_of_states_mass_mₑ": 6.4, "effective_density_of_valence_states_at_300_K_per_cm3": 4.1e+20, "valence_top_at": "zone-boundary point k = (0, 0.5, 0.5)", "distance_to_the_next_valence_band_of_its_spin_eV": 0.0, "distance_to_the_valence_top_of_the_other_spin_eV": 0.07}, "structure": {"cell": {"a": 5.659, "b": 12.032, "c": 7.409}, "sites": [["Ra", "4d", 0, 0.3018, 0], ["Cd", "2a", 0, 0, 0.2283], ["P", "2a", 0, 0, 0.6351], ["P", "4d", 0, 0.38, 0.5326], ["O", "2b", 0, 0.5, 0.4339], ["O", "4c", 0.2175, 0, 0.5115], ["O", "4d", 0, 0.0994, 0.766], ["O", "4d", 0, 0.2923, 0.3878], ["O", "8e", 0.2212, 0.3737, 0.6515]], "relaxed_in": "r²SCAN", "starting_structure": "a guess, made by putting other elements into another crystal's structure, with its cell estimated from like compounds, by learned potentials and a fit to DFT's volumes"}, "ground_state": {"method": "r²SCAN", "program": "dft", "energy_above_hull_meV_per_atom": 49, "magnetic_order": "ferromagnetic", "kind_of_order_is_decided_in_this_method": false}, "notes_on_the_results": {"notes": ["Electrons, whose edge lies at the zone-boundary point k = (0.5, 0.5, 0): 24.3 mₑ along c, 79 along b and 160 along a, with a harmonic mean of 49.8. Their density-of-states mass, that of one band with both spins which would hold as many carriers as all their valleys do, is 14.6 mₑ. At the edge's own wavevector, the next band of its spin lies 5.79 eV higher. Among the states within 0.1 eV of the edge, that vertical distance falls to about 4.37 eV. The other spin's edge lies about 4.36 eV higher.", "The gap of these bands, 0.50 eV, is well under HSE06's, 1.78, so their edges may be other states than the real ones, or have other shapes.", "The remaining notes are on the crystal's structure and ground state.", "The magnetic order is undecided, since the lowest states are too close to rank with confidence."], "on_the_method": {"known_error": "We have no test on magnets or on bands as narrow as its electrons' and holes', whose masses depend strongly on the functional, and whose real carriers often hop as small polarons."}}, "run_times": {"this_property": ["r²SCAN single point with band energies, 5 runs (17 atoms, 240 k-points, spin-polarised): from 41 s (bands at 7 k-points) to 2.6 min (bands at 320 k-points) on 16 vCPUs, summing to 8.7 min.", "BoltzTraP2, band interpolation and Boltzmann transport (17 atoms, 9 bands, 196 irreducible k-points): 6 s on 4 vCPUs (Intel Xeon).", "Together these used 2.3 vCPU-hours."]}}